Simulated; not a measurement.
{"material": "Fm-3m Pt(111) on Pca2₁ ZrO₂(110)", "family": "metals on semiconductors and insulators", "design": {"substrate": "ZrO2 Pca2_1", "film": "Pt", "fit": 1}, "method": "One abrupt interface between two stoichiometric slabs in vacuum, at 0 K, with the film strained to the substrate. Indices are on the axes of each space group's standard setting. Each crystal was relaxed beforehand in r²SCAN+rVV10 in VASP. The learned potential PET-MAD ranked its faces and endings, and with D3 chose the arrangement, and but for magnetic metals and some other magnets set the film's thinning and inner displacements and each slab's far face, which DFT holds as they are. r²SCAN+rVV10 in our DFT code (PAW, 480 eV, dipole correction) relaxed up to 6 Å on each side of the interface, and the same atoms of each slab alone, for up to three pairs of endings. The values are those of the pair with the highest work of separation less the cost of its two cuts, which is the potential's less what the bare slabs gain in DFT. Band edges are those of the unstrained bulk crystals in HSE06, plus any spin–orbit shift from r²SCAN in VASP, lined up by the atoms' potentials in each slab's middle, and followed to the interface along any field there.", "check_against_measurements": {"summary": "The barriers were compared with published measurements on 249 pairs, whatever face was measured and with a pair's two barriers related by its measured gap, and were 0.45 eV off for electrons and 0.53 for holes (root mean square), with the largest misses on wide gaps. Their differences between two substrates under one metal beat predicting none, though for electrons only narrowly without the gaps of over 5 eV, but those between two metals on one substrate didn't: they were 0.44 eV off against 0.38, though 70% of those measured at 0.2 eV or more had the right sign. The works were compared with those of 62 pairs, mostly from liquid drops on ceramics or glass and then raised by 28% (the median by which the solid metals' calculated surface energies exceed their liquids' measured surface tensions), and were 0.76 J/m² too high on average, most of all on nitrides, SiC and diamond, and their differences were worse than predicting none (1.04 against 0.54 J/m²). The dipole is unchecked. Where two metals' barriers were calculated to differ by 0.65 eV or more, the measured difference was typically a third of that, so a ranking of metals is the calculation's, and may not hold in real contacts. The 25 electron barriers that were calculated at 0.6 eV or less, with 1.5 eV or more for holes, were 0.5 eV too low on average. About a fifth of the library was added after this comparison: most of its magnets, ordered alloys and semimetals, every crystal of over 24 atoms, and those with Pr, Nd or a noble gas. Eleven electron barriers with those metals, seven of them Cr's, were then 0.77 eV off, or 0.43 without Cr on BN, which was 2.2 eV too low. Three more were stopped unfinished.", "properties": {"electron barrier": {"bar": "missed, with an error in a change of substrate of 0.63 eV, against a bar of 0.40 and 1.31 for predicting no change", "least_change_taken_as_resolved": "0.65 eV"}, "hole barrier": {"bar": "missed, with an error in a change of substrate of 0.80 eV, against a bar of 0.40 and 1.71 for predicting no change", "least_change_taken_as_resolved": "0.8 eV"}}, "failed": {"a barrier's change between two metals on one substrate": "an error of 0.44 eV, against a bar of 0.40 and 0.38 for predicting no change", "work of separation": "an error in a change of 1.04 J/m², against a bar of 0.45 and 0.54 for predicting no change"}}, "known_limit": "Against measurements of liquid metals on crystals with a gap, this method's works of separation did worse than predicting no change. They are those of ideal, clean faces, and can be many times the measured ones, above all on diamond, SiC and nitrides.", "warnings": ["Nothing tests how far the two crystals would react in time, or whether this interface could be grown. Other faces, endings or oxygen contents can give very different values."], "substrate": {"formula": "ZrO2", "space_group": "Pca2_1", "lattice_lengths_A": [5.272, 5.064, 5.085], "face": "(110)", "cells_in_the_ending": 1, "outer_planes_before_relaxing": "ZrO₃, Zr at 0.4 Å, O at 0.9 Å, O at 1.3 Å", "on_the_relaxed_bare_face": "each element's outermost atom lies at a depth of 0.0 Å for O and 0.4 Å for Zr", "hse06_gap_eV": 5.5, "r2scan_rvv10_gap_without_spin_orbit_coupling_eV": 4.39, "spin_orbit_coupling_included": true, "bare_ionisation_energy_eV": 6.95, "bare_electron_affinity_eV": 1.45}, "film": {"formula": "Pt", "space_group": "Fm-3m", "lattice_lengths_A": [3.935, 3.935, 3.935], "face": "(111)", "cells_in_the_ending": 1, "outer_planes_before_relaxing": "Pt, Pt at 2.3 Å", "note": "The lattice lengths are the unstrained crystal's, and the bare levels the strained film's.", "bare_work_function_eV": 5.83}, "fit": "11 cells of Pt(111) on 2 of ZrO₂(110), with [2-31] along [1-10], in 74.3 Å² and 186 atoms; the film is strained by +3.3% and −2.4% in the plane and −0.4% along its normal", "values": {"electron_barrier_eV": 2.73, "hole_barrier_eV": 2.77, "work_of_separation_J_per_m2": 1.7, "shortest_distance_across_A": 2.05, "interface_dipole_eV": 1.65}, "standard_errors": {}, "definitions": {"electron_barrier_eV": "The substrate's conduction edge less the Fermi level.", "hole_barrier_eV": "The Fermi level less the substrate's valence edge.", "work_of_separation_J_per_m2": "The energy to part the interface into two relaxed slabs, with the film still strained.", "shortest_distance_across_A": "The shortest distance between an atom of the substrate and one of the film.", "interface_dipole_eV": "How far joining raises the film's levels against the substrate's, from where a common vacuum level puts them."}, "search": ["the learned potential PET-MAD, with D3's dispersion, relaxed 64 placings of 2 pairs of endings, and has a work of separation of 1.79 J/m² for this one", "ZrO₂ ends, before relaxing and in one cell of its face, in ZrO₃, Zr at 0.4 Å, O at 0.9 Å, O at 1.3 Å"], "other_endings": ["in the same DFT with ZrO₂ ending in O, Zr₂O at 0.6 Å, O₂ at 0.9 Å, ZrO₃ at 2.4 Å, which ranks 0.36 J/m² behind: electron barrier 2.78 eV, hole barrier 2.72 eV, dipole +1.49 eV and work of separation 1.48 J/m², with a bare ionisation energy of 7.05 eV for ZrO₂ and Pt–O nearest across (its joined cell's furthest atom, of O, moved 0.32 Å)"], "bonding": "shortest distance across 2.05 Å (Pt–O, the film's atom first); contacts within 1.17 times their covalent radii and 0.7 Å of both atoms' shortest: Pt–O 6.7 per nm² at 2.05–2.27 Å, Pt–Zr 8.1 per nm² at 2.66–3.36 Å", "structure": {"cell_A": [[0.0, 7.31, 0.0], [-10.171, 0.0, 0.0], [0.0, 0.0, 44.8]], "symbols": "O O O Zr Zr O O Zr Zr O O O O O O Zr Zr O O Zr Zr O O O O O O Zr Zr O O Zr Zr O O O O O O Zr Zr O O Zr Zr O O O O O O Zr Zr O O Zr Zr O O O O O O Zr Zr O O Zr Zr O O O O O O Zr Zr O O Zr Zr O O O O O O Zr Zr O O Zr Zr O O O O O O Zr Zr O O Zr Zr O O O O O O Zr Zr O O Zr Zr O O O Pt Pt Pt Pt Pt Pt Pt Pt Pt Pt Pt Pt Pt Pt Pt Pt Pt Pt Pt Pt Pt Pt Pt Pt Pt Pt Pt Pt Pt Pt Pt Pt Pt Pt Pt Pt Pt Pt Pt Pt Pt Pt Pt Pt Pt Pt Pt Pt Pt Pt Pt Pt Pt Pt Pt Pt Pt Pt Pt Pt Pt Pt Pt Pt Pt Pt", "substrate_atoms": 120, "positions_from_the_learned_potential_A": [[-3.87, 3.36, 7.29], [-1.64, 0.46, 7.32], [-1.23, 3.26, 7.5], [-5.05, 4.95, 7.74], [-5.15, 1.58, 7.77], [-4.23, 6.87, 7.83], [-1.77, 5.37, 8.65], [-2.53, 3.38, 9.08], [-2.52, 7.21, 9.09], [-3.81, 1.69, 9.4], [-4.31, 4.56, 9.51], [-1.24, 1.62, 9.52], [-3.82, 6.86, 10.9], [-1.82, 3.97, 10.94], [-1.27, 6.76, 11.06], [-5.06, 1.26, 11.21], [-5.1, 5.09, 11.35], [-4.37, 3.1, 11.81], [-1.83, 1.59, 12.26], [-2.53, 6.93, 12.77], [-2.53, 3.4, 12.9], [-3.81, 5.25, 13.02], [-4.38, 0.7, 13.12], [-1.27, 5.11, 13.15], [-3.81, 3.08, 14.57], [-1.83, 0.18, 14.6], [-1.27, 2.94, 14.7], [-5.08, 4.8, 14.82], [-5.08, 1.26, 14.95], [-4.38, 6.6, 15.46], [-1.83, 5.1, 15.91], [-2.53, 3.13, 16.42], [-2.53, 6.9, 16.55], [-3.81, 1.45, 16.68], [-4.38, 4.2, 16.77], [-1.27, 1.31, 16.8], [-3.81, 6.58, 18.22], [-1.83, 3.69, 18.25], [-1.27, 6.45, 18.35], [-5.08, 0.99, 18.48], [-5.08, 4.77, 18.6], [-4.38, 2.8, 19.11], [-1.82, 1.3, 19.56], [-2.53, 6.64, 20.06], [-2.54, 3.11, 20.18], [-3.82, 4.98, 20.3], [-4.32, 0.44, 20.42], [-1.28, 4.82, 20.47], [-3.82, 2.9, 21.88], [-1.76, 7.2, 21.89], [-1.29, 2.66, 21.98], [-5.12, 4.52, 22.14], [-5.09, 0.98, 22.23], [-4.33, 6.29, 22.72], [-1.8, 4.83, 23.3], [-2.6, 2.88, 23.69], [-2.59, 6.7, 23.73], [-3.74, 1.17, 23.7], [-4.43, 3.94, 24.09], [-1.31, 1.14, 24.11], [-8.96, 3.36, 7.29], [-6.73, 0.46, 7.32], [-6.32, 3.26, 7.5], [-10.13, 4.95, 7.74], [-0.07, 1.58, 7.77], [-9.32, 6.87, 7.83], [-6.86, 5.37, 8.65], [-7.62, 3.38, 9.08], [-7.6, 7.21, 9.09], [-8.89, 1.69, 9.4], [-9.4, 4.56, 9.51], [-6.33, 1.62, 9.52], [-8.91, 6.86, 10.9], [-6.91, 3.97, 10.94], [-6.36, 6.76, 11.06], [-10.14, 1.26, 11.21], [-0.02, 5.09, 11.35], [-9.46, 3.1, 11.81], [-6.92, 1.59, 12.26], [-7.62, 6.93, 12.77], [-7.62, 3.4, 12.9], [-8.9, 5.25, 13.02], [-9.46, 0.7, 13.12], [-6.36, 5.11, 13.15], [-8.9, 3.08, 14.57], [-6.92, 0.18, 14.6], [-6.36, 2.94, 14.7], [-10.16, 4.8, 14.82], [-10.16, 1.26, 14.95], [-9.46, 6.6, 15.46], [-6.92, 5.1, 15.91], [-7.62, 3.13, 16.42], [-7.62, 6.9, 16.55], [-8.9, 1.45, 16.68], [-9.46, 4.2, 16.77], [-6.36, 1.31, 16.8], [-8.9, 6.58, 18.22], [-6.92, 3.69, 18.25], [-6.36, 6.45, 18.35], [-10.16, 0.99, 18.48], [-10.16, 4.77, 18.6], [-9.46, 2.8, 19.11], [-6.9, 1.29, 19.58], [-7.63, 6.62, 20.04], [-7.63, 3.09, 20.19], [-8.91, 4.95, 20.33], [-9.43, 0.42, 20.45], [-6.37, 4.8, 20.45], [-8.9, 2.79, 21.88], [-6.87, 7.12, 21.87], [-6.37, 2.61, 22.0], [-0.02, 4.48, 22.17], [-10.16, 1.0, 22.28], [-9.48, 6.29, 22.78], [-6.94, 4.76, 23.24], [-7.62, 2.81, 23.73], [-7.66, 6.61, 23.72], [-8.81, 1.1, 23.89], [-9.47, 3.73, 24.08], [-6.3, 0.87, 24.1], [-8.2, 2.26, 37.51], [-6.97, 1.17, 35.23], [-9.44, 3.4, 33.0], [-8.23, 2.32, 30.75], [-7.04, 1.22, 28.5], [-6.83, 2.87, 26.33], [-10.05, 0.26, 37.51], [-8.82, 6.48, 35.23], [-1.12, 1.41, 33.0], [-10.06, 0.34, 30.75], [-8.89, 6.61, 28.48], [-8.72, 0.82, 26.17], [-9.12, 4.92, 37.51], [-7.89, 3.82, 35.23], [-0.2, 6.06, 33.0], [-9.15, 5.01, 30.76], [-7.97, 3.94, 28.55], [-7.77, 5.46, 26.24], [-2.65, 0.93, 37.51], [-1.42, 7.15, 35.23], [-3.9, 2.07, 33.0], [-2.67, 0.99, 30.78], [-1.49, 7.23, 28.54], [-1.26, 1.42, 26.18], [-1.73, 5.58, 37.51], [-0.5, 4.49, 35.23], [-2.97, 6.72, 33.0], [-1.74, 5.65, 30.78], [-0.54, 4.57, 28.5], [-0.38, 6.13, 26.23], [-0.8, 2.92, 37.51], [-9.74, 1.83, 35.23], [-2.05, 4.06, 33.0], [-0.81, 2.99, 30.74], [-9.81, 1.95, 28.44], [-9.67, 3.55, 26.12], [-5.43, 1.59, 37.51], [-4.2, 0.5, 35.23], [-6.67, 2.73, 33.0], [-5.49, 1.67, 30.79], [-4.29, 0.59, 28.58], [-4.06, 2.11, 26.38], [-4.5, 6.25, 37.51], [-3.27, 5.15, 35.23], [-5.74, 0.08, 33.0], [-4.55, 6.31, 30.74], [-3.32, 5.19, 28.58], [-3.17, 6.75, 26.35], [-3.58, 3.59, 37.51], [-2.35, 2.5, 35.23], [-4.82, 4.73, 33.0], [-3.6, 3.64, 30.79], [-2.38, 2.55, 28.52], [-2.19, 4.13, 26.26], [-7.28, 6.91, 37.51], [-6.05, 5.82, 35.23], [-8.52, 0.74, 33.0], [-7.29, 6.96, 30.72], [-6.0, 5.88, 28.26], [-5.95, 0.18, 26.07], [-6.35, 4.25, 37.51], [-5.12, 3.16, 35.23], [-7.59, 5.39, 33.0], [-6.38, 4.34, 30.74], [-5.2, 3.25, 28.56], [-4.92, 4.74, 25.95]], "relaxed_positions_A": [[-3.87, 3.36, 7.29], [-1.64, 0.46, 7.32], [-1.23, 3.26, 7.5], [-5.05, 4.95, 7.74], [-5.15, 1.58, 7.77], [-4.23, 6.87, 7.83], [-1.77, 5.37, 8.65], [-2.53, 3.38, 9.08], [-2.52, 7.21, 9.09], [-3.81, 1.69, 9.4], [-4.31, 4.56, 9.51], [-1.24, 1.62, 9.52], [-3.82, 6.86, 10.9], [-1.82, 3.97, 10.94], [-1.27, 6.76, 11.06], [-5.06, 1.26, 11.21], [-5.1, 5.09, 11.35], [-4.37, 3.1, 11.81], [-1.83, 1.59, 12.26], [-2.53, 6.93, 12.77], [-2.53, 3.4, 12.9], [-3.81, 5.25, 13.02], [-4.38, 0.7, 13.12], [-1.27, 5.11, 13.15], [-3.81, 3.08, 14.57], [-1.83, 0.18, 14.6], [-1.27, 2.94, 14.7], [-5.08, 4.8, 14.82], [-5.08, 1.26, 14.95], [-4.38, 6.6, 15.46], [-1.83, 5.1, 15.91], [-2.53, 3.13, 16.42], [-2.53, 6.9, 16.55], [-3.81, 1.45, 16.68], [-4.38, 4.2, 16.77], [-1.27, 1.31, 16.8], [-3.81, 6.58, 18.22], [-1.83, 3.69, 18.25], [-1.27, 6.45, 18.35], [-5.08, 0.99, 18.48], [-5.08, 4.77, 18.6], [-4.38, 2.8, 19.11], [-1.82, 1.3, 19.55], [-2.53, 6.64, 20.07], [-2.54, 3.11, 20.2], [-3.82, 4.98, 20.3], [-4.32, 0.44, 20.42], [-1.27, 4.82, 20.47], [-3.83, 2.9, 21.87], [-1.76, 7.2, 21.9], [-1.3, 2.65, 21.97], [-5.12, 4.53, 22.15], [-5.08, 0.98, 22.24], [-4.33, 6.29, 22.74], [-1.81, 4.83, 23.27], [-2.61, 2.89, 23.7], [-2.58, 6.7, 23.75], [-3.74, 1.18, 23.72], [-4.45, 3.93, 24.1], [-1.31, 1.14, 24.12], [-8.96, 3.36, 7.29], [-6.73, 0.46, 7.32], [-6.32, 3.26, 7.5], [-10.13, 4.95, 7.74], [-0.07, 1.58, 7.77], [-9.32, 6.87, 7.83], [-6.86, 5.37, 8.65], [-7.62, 3.38, 9.08], [-7.6, 7.21, 9.09], [-8.89, 1.69, 9.4], [-9.4, 4.56, 9.51], [-6.33, 1.62, 9.52], [-8.91, 6.86, 10.9], [-6.91, 3.97, 10.94], [-6.36, 6.76, 11.06], [-10.14, 1.26, 11.21], [-0.02, 5.09, 11.35], [-9.46, 3.1, 11.81], [-6.92, 1.59, 12.26], [-7.62, 6.93, 12.77], [-7.62, 3.4, 12.9], [-8.9, 5.25, 13.02], [-9.46, 0.7, 13.12], [-6.36, 5.11, 13.15], [-8.9, 3.08, 14.57], [-6.92, 0.18, 14.6], [-6.36, 2.94, 14.7], [-10.16, 4.8, 14.82], [-10.16, 1.26, 14.95], [-9.46, 6.6, 15.46], [-6.92, 5.1, 15.91], [-7.62, 3.13, 16.42], [-7.62, 6.9, 16.55], [-8.9, 1.45, 16.68], [-9.46, 4.2, 16.77], [-6.36, 1.31, 16.8], [-8.9, 6.58, 18.22], [-6.92, 3.69, 18.25], [-6.36, 6.45, 18.35], [-10.16, 0.99, 18.48], [-10.16, 4.77, 18.6], [-9.46, 2.8, 19.11], [-6.91, 1.29, 19.57], [-7.64, 6.62, 20.06], [-7.63, 3.09, 20.2], [-8.91, 4.95, 20.33], [-9.44, 0.42, 20.45], [-6.37, 4.8, 20.45], [-8.9, 2.79, 21.88], [-6.87, 7.12, 21.87], [-6.38, 2.61, 22.0], [-0.02, 4.48, 22.18], [-10.16, 1.0, 22.29], [-9.48, 6.28, 22.8], [-6.95, 4.75, 23.22], [-7.62, 2.81, 23.73], [-7.66, 6.61, 23.75], [-8.81, 1.1, 23.89], [-9.48, 3.71, 24.08], [-6.3, 0.88, 24.1], [-8.22, 2.25, 37.46], [-6.99, 1.15, 35.18], [-9.46, 3.39, 32.95], [-8.23, 2.3, 30.73], [-7.03, 1.22, 28.49], [-6.85, 2.88, 26.34], [-10.07, 0.25, 37.46], [-8.84, 6.47, 35.18], [-1.14, 1.39, 32.95], [-10.06, 0.32, 30.71], [-8.89, 6.58, 28.47], [-8.73, 0.81, 26.15], [-9.14, 4.9, 37.46], [-7.91, 3.81, 35.18], [-0.21, 6.04, 32.95], [-9.16, 4.99, 30.72], [-8.01, 3.93, 28.54], [-7.76, 5.46, 26.24], [-2.67, 0.92, 37.46], [-1.44, 7.14, 35.18], [-3.91, 2.06, 32.95], [-2.7, 0.96, 30.75], [-1.52, 7.2, 28.54], [-1.24, 1.44, 26.18], [-1.74, 5.57, 37.46], [-0.52, 4.48, 35.18], [-2.99, 6.71, 32.95], [-1.76, 5.62, 30.75], [-0.55, 4.54, 28.5], [-0.41, 6.14, 26.25], [-0.82, 2.91, 37.46], [-9.76, 1.82, 35.18], [-2.06, 4.05, 32.95], [-0.82, 2.95, 30.7], [-9.81, 1.9, 28.43], [-9.65, 3.57, 26.13], [-5.44, 1.58, 37.46], [-4.21, 0.49, 35.18], [-6.69, 2.72, 32.95], [-5.49, 1.65, 30.75], [-4.3, 0.57, 28.54], [-4.04, 2.09, 26.35], [-4.52, 6.23, 37.46], [-3.29, 5.14, 35.18], [-5.76, 0.06, 32.95], [-4.56, 6.28, 30.7], [-3.32, 5.15, 28.56], [-3.15, 6.74, 26.35], [-3.59, 3.58, 37.46], [-2.36, 2.48, 35.18], [-4.84, 4.72, 32.95], [-3.61, 3.61, 30.76], [-2.39, 2.52, 28.51], [-2.19, 4.11, 26.25], [-7.29, 6.9, 37.46], [-6.06, 5.81, 35.18], [-8.54, 0.73, 32.95], [-7.29, 6.93, 30.68], [-6.02, 5.85, 28.27], [-5.94, 0.19, 26.08], [-6.37, 4.24, 37.46], [-5.14, 3.15, 35.18], [-7.61, 5.38, 32.95], [-6.4, 4.32, 30.7], [-5.2, 3.22, 28.53], [-4.91, 4.71, 25.99]], "largest_force_eV_per_A": 0.06}, "run_times": ["structure search with the learned potential PET-MAD and D3 (186 atoms): 511 s on 16 vCPUs (AMD EPYC).", "r²SCAN+rVV10 potentials and edges of a bulk crystal in our DFT code (12 atoms): 8 s on 16 vCPUs (Intel Xeon).", "HSE06 band edges of a bulk crystal in our DFT code (12 atoms): 8 s on 16 vCPUs (AMD EPYC).", "r²SCAN+rVV10 relaxation of a slab in our DFT code, 5 runs (66 to 186 atoms): 49 to 1,356 s each on 16 vCPUs (AMD EPYC, Intel Xeon).", "r²SCAN+rVV10 single point of a slab in our DFT code, 5 runs (66 to 186 atoms): 58 to 608 s each on 16 vCPUs (AMD EPYC)."]}